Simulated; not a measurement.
{"series": "Wet etching by OH⁻, with 6 further water molecules: Si–NHSiH₃, with NH₂ or OH on the centre", "what_changes": "the number of OH groups on the centre", "about": "These values are gathered from the members' own records, and the series may have further members that aren't given here. A pair of members is compared in the methods that have both. The methods disagree on it if two put it in opposite orders, each by more than any stated margin, and it's otherwise too close to tell if one is within that margin. Signs are counted likewise. A percentage is null where the mean size is within the margin. Agreement between methods doesn't show that they're right.", "quantities": [{"quantity": "the free-energy barrier at 25 °C, in kJ/mol, as the largest rise from the separate reactants, their complex or an intermediate", "methods_and_checks": ["Each cluster is a free molecule, whose name gives the bond that breaks after a dash, or as atoms 1 and 2 of its SMILES, and one step's rate isn't a film's etch rate. The functionals' values are def2-TZVPD single points by PySCF 2.15.1, in SMD water unless another continuum is named, on B3LYP-D4's structures, which a learned potential proposed, and with B3LYP-D4's vibrations. Any CCSD(T) is Psi4 1.11's DLPNO, with MP2's correction to the basis limit and ωB97M-V's solvation. The separate reactants are the cluster alone, and the etchant with its waters, each at 1 mol/L but for water, which is pure. Every method's barrier is along the path whose top is the lowest found by ωB97M-V, though it may start from a minimum beside that path, and every method's highest free energy is on that same path, which needn't be the lowest by the other methods. These calculations missed their check against measurements. ωB97M-V's barriers are 13 kJ/mol (17%) off on average for molecules in water, and order 49 of 53 clearly different pairs rightly, but its differences are about as far off as the measured ones are large. Against films' etch rates it's 27 kJ/mol (30%) off for Si, Ge and their compounds, and 44 (54%) too low for metals' oxides. It orders only 24 of 35 clear pairs of films rightly, and wrongly makes nitride faster than silica in dilute HF, and Ge slower than Si in H₂O₂.", "Water's own path also runs in such a bath, so a barrier above water's doesn't mean that this etchant slows the step."], "members": [{"member": "Si(NH₂)₂(OH)–NHSiH₃", "note": "Associative.", "ωB97M-V": 55.9, "PBE0-D3(BJ)": 61.3, "r²SCAN-D4": 56.3, "LC-ωPBE-D3(BJ)": 62.3, "ωB97M-V in C-PCM": 60.0}, {"member": "Si(OH)₃–NHSiH₃", "note": "Associative.", "ωB97M-V": 63.6, "PBE0-D3(BJ)": 65.3, "r²SCAN-D4": 62.1, "LC-ωPBE-D3(BJ)": 62.5, "ωB97M-V in C-PCM": 63.5}], "agreement": {"margin": 4.0, "all methods": {"on_each_member's_sign": {"agree": 2, "disagree": 0}, "on_each_pair's_order": {"agree": 0, "disagree": 0, "too_close_to_tell": 1}}, "PBE0-D3(BJ) against ωB97M-V": {"on_each_member's_sign": {"agree": 2, "disagree": 0}, "on_each_pair's_order": {"agree": 0, "disagree": 0, "too_close_to_tell": 1}, "mean_difference": 3.55, "mean_absolute_difference_as_percent_of_the_mean_size": 5.9, "mean_absolute_difference_in_changes_between_members_as_percent_of_their_mean_size": 48.1}, "r²SCAN-D4 against ωB97M-V": {"on_each_member's_sign": {"agree": 2, "disagree": 0}, "on_each_pair's_order": {"agree": 1, "disagree": 0}, "mean_difference": -0.55, "mean_absolute_difference_as_percent_of_the_mean_size": 1.6, "mean_absolute_difference_in_changes_between_members_as_percent_of_their_mean_size": 24.7}, "LC-ωPBE-D3(BJ) against ωB97M-V": {"on_each_member's_sign": {"agree": 2, "disagree": 0}, "on_each_pair's_order": {"agree": 0, "disagree": 0, "too_close_to_tell": 1}, "mean_difference": 2.65, "mean_absolute_difference_as_percent_of_the_mean_size": 6.3, "mean_absolute_difference_in_changes_between_members_as_percent_of_their_mean_size": 97.4}, "ωB97M-V in C-PCM against ωB97M-V": {"on_each_member's_sign": {"agree": 2, "disagree": 0}, "on_each_pair's_order": {"agree": 0, "disagree": 0, "too_close_to_tell": 1}, "mean_difference": 2.0, "mean_absolute_difference_as_percent_of_the_mean_size": 3.5, "mean_absolute_difference_in_changes_between_members_as_percent_of_their_mean_size": 54.5}}}, {"quantity": "the path's highest free energy above the separate reactants at 25 °C, in kJ/mol", "methods_and_checks": ["Each cluster is a free molecule, whose name gives the bond that breaks after a dash, or as atoms 1 and 2 of its SMILES, and one step's rate isn't a film's etch rate. The functionals' values are def2-TZVPD single points by PySCF 2.15.1, in SMD water unless another continuum is named, on B3LYP-D4's structures, which a learned potential proposed, and with B3LYP-D4's vibrations. Any CCSD(T) is Psi4 1.11's DLPNO, with MP2's correction to the basis limit and ωB97M-V's solvation. The separate reactants are the cluster alone, and the etchant with its waters, each at 1 mol/L but for water, which is pure. Every method's barrier is along the path whose top is the lowest found by ωB97M-V, though it may start from a minimum beside that path, and every method's highest free energy is on that same path, which needn't be the lowest by the other methods. These calculations missed their check against measurements. ωB97M-V's barriers are 13 kJ/mol (17%) off on average for molecules in water, and order 49 of 53 clearly different pairs rightly, but its differences are about as far off as the measured ones are large. Against films' etch rates it's 27 kJ/mol (30%) off for Si, Ge and their compounds, and 44 (54%) too low for metals' oxides. It orders only 24 of 35 clear pairs of films rightly, and wrongly makes nitride faster than silica in dilute HF, and Ge slower than Si in H₂O₂.", "Water's own path also runs in such a bath, so a barrier above water's doesn't mean that this etchant slows the step."], "members": [{"member": "Si(NH₂)₂(OH)–NHSiH₃", "ωB97M-V": 55.9, "PBE0-D3(BJ)": 58.0, "r²SCAN-D4": 50.3, "LC-ωPBE-D3(BJ)": 62.3, "ωB97M-V in C-PCM": 60.0}, {"member": "Si(OH)₃–NHSiH₃", "ωB97M-V": 49.2, "PBE0-D3(BJ)": 46.8, "r²SCAN-D4": 40.8, "LC-ωPBE-D3(BJ)": 53.8, "ωB97M-V in C-PCM": 43.7}], "agreement": {"margin": 4.0, "all methods": {"on_each_member's_sign": {"agree": 2, "disagree": 0}, "on_each_pair's_order": {"agree": 1, "disagree": 0}}, "PBE0-D3(BJ) against ωB97M-V": {"on_each_member's_sign": {"agree": 2, "disagree": 0}, "on_each_pair's_order": {"agree": 1, "disagree": 0}, "mean_difference": -0.15, "mean_absolute_difference_as_percent_of_the_mean_size": 4.3, "mean_absolute_difference_in_changes_between_members_as_percent_of_their_mean_size": 67.2}, "r²SCAN-D4 against ωB97M-V": {"on_each_member's_sign": {"agree": 2, "disagree": 0}, "on_each_pair's_order": {"agree": 1, "disagree": 0}, "mean_difference": -7.0, "mean_absolute_difference_as_percent_of_the_mean_size": 13.3, "mean_absolute_difference_in_changes_between_members_as_percent_of_their_mean_size": 41.8}, "LC-ωPBE-D3(BJ) against ωB97M-V": {"on_each_member's_sign": {"agree": 2, "disagree": 0}, "on_each_pair's_order": {"agree": 1, "disagree": 0}, "mean_difference": 5.5, "mean_absolute_difference_as_percent_of_the_mean_size": 10.5, "mean_absolute_difference_in_changes_between_members_as_percent_of_their_mean_size": 26.9}, "ωB97M-V in C-PCM against ωB97M-V": {"on_each_member's_sign": {"agree": 2, "disagree": 0}, "on_each_pair's_order": {"agree": 1, "disagree": 0}, "mean_difference": -0.7, "mean_absolute_difference_as_percent_of_the_mean_size": 9.1, "mean_absolute_difference_in_changes_between_members_as_percent_of_their_mean_size": 143.3}}}]}